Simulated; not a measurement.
{"material": "amorphous La₅₉Al₂₂Si₁₉ oxide", "family": "silicate, aluminate and oxynitride glasses", "design": {"Al": 22, "Mg": 0, "Sr": 0, "La": 59, "Y": 0, "Sc": 0, "Ta": 0, "Ti": 0, "nitrogen": 0}, "nominal_atomic_percent": {"La": 22.74, "Al": 8.48, "Si": 7.32, "O": 61.46}, "method": "One small cell of this glass, which a learned potential quenched from the melt. r²SCAN in the DFT code relaxed the atoms without spin, in a cell whose volume the potential had set, and HSE06 was run on the result. A gap lies between a cell's highest filled and lowest empty levels at Γ, so tail and defect states count. The formation energy is from the elements' crystals and O₂ and N₂ molecules, with no correction. The quench is many orders of magnitude faster than any real melt's, and the glass has no hydrogen or pores, so a deposited film may be denser or lighter. This composition may crystallise or unmix when it is really melted.", "check_against_measurements": "None of these values has been checked against measurements.", "atoms_in_the_cell": {"Al": 7, "La": 17, "O": 48, "Si": 6}, "shows_crystalline_order": false, "formation_energy_ev_per_atom": -3.442, "r2scan_gap_ev": 4.4, "hse06_gap_ev": 5.418, "relaxation": {"converged": true, "steps": 9, "energy_change_ev": -0.149, "largest_force_left_ev_per_angstrom": 0.063}, "structure_from_the_learned_potential": {"cubic_cell_side_angstrom": 10.534, "positions_angstrom": {"Al": [[0.008, 2.917, 0.279], [3.057, 6.588, 7.211], [8.326, 5.225, 0.858], [9.253, 6.781, 6.096], [2.199, 5.242, 1.572], [3.698, 3.931, 8.057], [5.154, 4.251, 0.644]], "La": [[5.834, 8.147, 5.367], [1.462, 8.907, 1.858], [5.087, 1.302, 6.864], [4.157, 4.531, 4.168], [8.065, 8.433, 0.655], [0.919, 2.895, 7.001], [2.258, 9.545, 5.67], [9.086, 0.313, 5.296], [0.506, 6.731, 9.307], [7.281, 1.76, 9.753], [4.46, 8.905, 9.124], [6.007, 1.306, 2.982], [0.47, 10.477, 9.075], [7.414, 3.622, 5.7], [10.364, 3.46, 3.439], [6.629, 5.602, 8.585], [3.539, 1.582, 0.234]], "O": [[8.192, 6.5, 2.123], [7.107, 8.131, 8.86], [7.46, 9.353, 6.483], [1.548, 0.414, 3.639], [6.962, 1.252, 5.407], [10.496, 2.465, 9.133], [4.534, 4.286, 9.536], [8.084, 5.706, 6.804], [8.597, 10.3, 8.685], [9.648, 2.632, 5.591], [5.583, 8.236, 0.76], [9.471, 8.034, 7.399], [8.616, 4.845, 3.979], [3.475, 2.194, 2.669], [8.93, 1.492, 3.204], [5.957, 3.358, 3.859], [4.393, 9.521, 6.731], [2.88, 6.599, 5.416], [2.154, 7.955, 7.872], [3.922, 4.893, 1.72], [2.336, 5.073, 7.814], [6.229, 6.135, 4.102], [3.622, 8.302, 2.763], [6.093, 9.213, 3.266], [1.358, 3.772, 1.009], [9.686, 9.594, 2.404], [6.672, 5.026, 0.41], [5.619, 2.547, 0.852], [2.991, 2.304, 8.17], [5.349, 0.558, 9.116], [0.265, 6.001, 5.641], [1.938, 2.902, 4.658], [10.443, 1.247, 0.988], [1.691, 6.676, 0.736], [4.752, 6.825, 7.629], [3.734, 0.919, 4.941], [1.081, 8.047, 4.163], [8.916, 6.155, 10.039], [7.042, 3.159, 8.04], [0.665, 0.36, 6.722], [4.654, 3.871, 6.552], [2.492, 10.091, 10.208], [7.856, 0.381, 1.114], [1.639, 5.493, 3.331], [10.371, 8.669, 10.356], [8.414, 7.417, 4.662], [4.569, 10.479, 1.562], [9.168, 3.707, 1.055]], "Si": [[8.142, 8.94, 7.895], [1.418, 6.539, 4.604], [9.277, 0.544, 1.927], [2.644, 1.593, 3.912], [7.811, 6.232, 3.694], [4.94, 8.968, 2.089]]}}, "structure_relaxed_by_dft": {"cubic_cell_side_angstrom": 10.534, "positions_angstrom": {"Al": [[10.533, 2.92, 0.3], [3.036, 6.576, 7.203], [8.296, 5.202, 0.872], [9.266, 6.778, 6.119], [2.193, 5.268, 1.576], [3.724, 3.933, 8.029], [5.128, 4.275, 0.633]], "La": [[5.706, 8.159, 5.214], [1.521, 8.951, 1.837], [5.055, 1.278, 6.875], [4.145, 4.48, 4.149], [8.038, 8.409, 0.726], [0.941, 2.9, 7.016], [2.253, 9.549, 5.609], [9.027, 0.286, 5.372], [0.483, 6.732, 9.329], [7.286, 1.774, 9.728], [4.415, 8.872, 9.1], [6.046, 1.335, 2.958], [0.449, 10.467, 9.034], [7.4, 3.622, 5.751], [10.37, 3.385, 3.459], [6.639, 5.631, 8.597], [3.545, 1.586, 0.189]], "O": [[8.169, 6.454, 2.156], [7.145, 8.185, 8.92], [7.31, 9.255, 6.468], [1.606, 0.414, 3.558], [6.977, 1.25, 5.407], [10.516, 2.449, 9.158], [4.518, 4.311, 9.519], [8.197, 5.648, 6.887], [8.589, 10.399, 8.443], [9.635, 2.598, 5.596], [5.499, 8.267, 0.765], [9.452, 8.092, 7.366], [8.654, 4.806, 4.015], [3.465, 2.309, 2.685], [8.92, 1.432, 3.217], [5.966, 3.35, 3.877], [4.311, 9.534, 6.731], [2.884, 6.588, 5.408], [2.129, 7.93, 7.898], [3.911, 4.927, 1.716], [2.34, 5.045, 7.785], [6.266, 6.085, 4.163], [3.765, 8.354, 3.009], [6.241, 9.256, 3.155], [1.325, 3.831, 0.991], [9.727, 9.565, 2.374], [6.648, 5.045, 0.394], [5.617, 2.562, 0.834], [3.023, 2.298, 8.154], [5.299, 0.569, 9.151], [0.292, 6.024, 5.656], [1.927, 2.841, 4.709], [10.491, 1.27, 1.055], [1.72, 6.737, 0.766], [4.737, 6.824, 7.605], [3.775, 0.907, 4.887], [1.097, 8.024, 4.107], [8.888, 6.171, 10.085], [7.009, 3.195, 8.072], [0.703, 0.397, 6.703], [4.692, 3.86, 6.534], [2.483, 10.082, 10.21], [7.932, 0.359, 1.055], [1.621, 5.45, 3.344], [10.344, 8.677, 10.325], [8.433, 7.384, 4.676], [4.485, 10.506, 1.658], [9.126, 3.677, 1.057]], "Si": [[8.092, 8.957, 7.852], [1.427, 6.528, 4.587], [9.309, 0.517, 1.929], [2.674, 1.595, 3.889], [7.84, 6.185, 3.733], [4.959, 9.009, 2.121]]}}, "run_times": ["a learned potential's quench at 7 K/ps in LAMMPS, 4 melts to a run, 4 runs (397 to 402 atoms): 2,365 to 2,441 s each on 4 vCPUs (Intel Xeon).", "a learned potential's quench of 6 small cells in LAMMPS (83 atoms): 297 s on 4 vCPUs (AMD EPYC).", "r²SCAN relaxation, 6 runs (78 to 83 atoms): 31 to 94 s each on 16 vCPUs (AMD EPYC, Intel Xeon).", "r²SCAN single point, 6 runs (78 to 83 atoms): 7 to 15 s each on 16 vCPUs (AMD EPYC, Intel Xeon).", "HSE06 single point, 6 runs (78 to 83 atoms): 17 to 52 s each on 16 vCPUs (AMD EPYC, Intel Xeon)."]}